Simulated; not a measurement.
{"series": "Selective deposition: HfCl₄ [hafnium tetrachloride] on a layer of PhCOOH [benzoic acid] on each surface", "what_changes": "the surface", "about": "These values are gathered from the members' own records, and the series may have further members that aren't given here. A pair of members is compared in the methods that have both. The methods disagree on it if two put it in opposite orders, each by more than any stated margin, and it's otherwise too close to tell if one is within that margin. Signs are counted likewise. A percentage is null where the mean size is within the margin. Agreement between methods doesn't show that they're right.", "quantities": [{"quantity": "the whole precursor's adsorption energy on the full layer, in eV", "methods_and_checks": ["Plane-wave PAW DFT on slabs in the DFT code. Learned potentials proposed the structures, r²SCAN+rVV10 converged them, and any other method is a single point on those. Energies have no zero-point terms. Each member has the fastest of its searched reactions, by transition-state theory at 250 °C and 10 Pa, so the sort can change along the series. A product can fall back until its by-product leaves, or until a further step uses it up, which is assumed to take a second. An H atom that splits off an arriving molecule on a metal is assumed not to return. The layer is one packing in a small periodic cell, on an ideal slab, and a missing molecule repeats in every cell. A real layer has a range of gaps, and boundaries and dirt, and can spread aside to make room. A co-reactant can also change it, as by hydrolysing a silane's remaining ligands. So these numbers don't say whether a real film grows. No barrier in a layer has been checked against a measurement. Forty cases on layers were searched again, from another seed and with twice the effort. In r²SCAN+rVV10, 76 bound states moved by 0.06 eV on average (5% of the binding), and three were lower by 0.2 to 0.9 eV. 126 reactions' tops moved by 0.15 eV (13% of their mean distance from the gas's level): 12 were lower by 0.2 to 1.3 eV, and 14 higher by 0.2 to 1.0. So the fastest rate at 250 °C moved over a hundredfold on 17 of 75 faces. Both searches share their potentials and their rules for sites, and can miss the same path. These are calculated steps on ideal slabs, and no forecast of whether or where a film grows, even where the methods agree. A rule that we built on such steps called 22 of 50 published cases of selective deposition rightly (44%), where always saying “no selectivity” gets 25."], "members": [{"member": "amorphous HfO₂ with 6.7 OH per nm²", "r²SCAN+rVV10": -0.43, "rev-vdW-DF2": -0.38, "optB88-vdW": -0.57, "HSE06-D3(BJ)": -0.54, "ωB97M-V": -0.49}, {"member": "amorphous SiO₂ with 4.1 OH per nm²", "r²SCAN+rVV10": -1.02, "rev-vdW-DF2": -0.77, "optB88-vdW": -1.05, "HSE06-D3(BJ)": -1.06, "ωB97M-V": -1.12}, {"member": "amorphous Si₃N₄ with 4.3 NH₂ and 4.3 NH per nm²", "r²SCAN+rVV10": -0.41, "rev-vdW-DF2": -0.33, "optB88-vdW": -0.54, "HSE06-D3(BJ)": -0.51, "ωB97M-V": -0.49}, {"member": "bare Cu(111)", "r²SCAN+rVV10": -0.39, "rev-vdW-DF2": -0.34, "optB88-vdW": -0.5}, {"member": "bare W(110)", "r²SCAN+rVV10": -0.83, "rev-vdW-DF2": -0.68, "optB88-vdW": -0.92}], "agreement": {"margin": 0.1, "all methods": {"on_each_member's_sign": {"agree": 5, "disagree": 0}, "on_each_pair's_order": {"agree": 6, "disagree": 0, "too_close_to_tell": 4}}, "rev-vdW-DF2 against r²SCAN+rVV10": {"on_each_member's_sign": {"agree": 5, "disagree": 0}, "on_each_pair's_order": {"agree": 6, "disagree": 0, "too_close_to_tell": 4}, "mean_difference": 0.116, "mean_absolute_difference_as_percent_of_the_mean_size": 18.8, "mean_absolute_difference_in_changes_between_members_as_percent_of_their_mean_size": 29.8}, "optB88-vdW against r²SCAN+rVV10": {"on_each_member's_sign": {"agree": 5, "disagree": 0}, "on_each_pair's_order": {"agree": 7, "disagree": 0, "too_close_to_tell": 3}, "mean_difference": -0.1, "mean_absolute_difference_as_percent_of_the_mean_size": 16.2, "mean_absolute_difference_in_changes_between_members_as_percent_of_their_mean_size": 15.5}, "HSE06-D3(BJ) against r²SCAN+rVV10": {"on_each_member's_sign": {"agree": 3, "disagree": 0}, "on_each_pair's_order": {"agree": 2, "disagree": 0, "too_close_to_tell": 1}, "mean_difference": -0.0833, "mean_absolute_difference_as_percent_of_the_mean_size": 13.4, "mean_absolute_difference_in_changes_between_members_as_percent_of_their_mean_size": 11.5}, "ωB97M-V against r²SCAN+rVV10": {"on_each_member's_sign": {"agree": 3, "disagree": 0}, "on_each_pair's_order": {"agree": 2, "disagree": 0, "too_close_to_tell": 1}, "mean_difference": -0.08, "mean_absolute_difference_as_percent_of_the_mean_size": 12.9, "mean_absolute_difference_in_changes_between_members_as_percent_of_their_mean_size": 6.6}}}, {"quantity": "the energy of the fastest reaction's top on the full layer, from the reactants, in eV"}, {"quantity": "the whole precursor's adsorption energy on the layer with one molecule missing, in eV", "methods_and_checks": ["Plane-wave PAW DFT on slabs in the DFT code. Learned potentials proposed the structures, r²SCAN+rVV10 converged them, and any other method is a single point on those. Energies have no zero-point terms. Each member has the fastest of its searched reactions, by transition-state theory at 250 °C and 10 Pa, so the sort can change along the series. A product can fall back until its by-product leaves, or until a further step uses it up, which is assumed to take a second. An H atom that splits off an arriving molecule on a metal is assumed not to return. The layer is one packing in a small periodic cell, on an ideal slab, and a missing molecule repeats in every cell. A real layer has a range of gaps, and boundaries and dirt, and can spread aside to make room. A co-reactant can also change it, as by hydrolysing a silane's remaining ligands. So these numbers don't say whether a real film grows. No barrier in a layer has been checked against a measurement. Forty cases on layers were searched again, from another seed and with twice the effort. In r²SCAN+rVV10, 76 bound states moved by 0.06 eV on average (5% of the binding), and three were lower by 0.2 to 0.9 eV. 126 reactions' tops moved by 0.15 eV (13% of their mean distance from the gas's level): 12 were lower by 0.2 to 1.3 eV, and 14 higher by 0.2 to 1.0. So the fastest rate at 250 °C moved over a hundredfold on 17 of 75 faces. Both searches share their potentials and their rules for sites, and can miss the same path. These are calculated steps on ideal slabs, and no forecast of whether or where a film grows, even where the methods agree. A rule that we built on such steps called 22 of 50 published cases of selective deposition rightly (44%), where always saying “no selectivity” gets 25."], "members": [{"member": "amorphous HfO₂ with 6.7 OH per nm²", "r²SCAN+rVV10": -0.53, "rev-vdW-DF2": -0.41, "optB88-vdW": -0.68, "HSE06-D3(BJ)": -0.66, "ωB97M-V": -0.65}, {"member": "amorphous SiO₂ with 4.1 OH per nm²", "r²SCAN+rVV10": -1.61, "rev-vdW-DF2": -1.36, "optB88-vdW": -1.6, "HSE06-D3(BJ)": -1.62, "ωB97M-V": -1.69}, {"member": "amorphous Si₃N₄ with 4.3 NH₂ and 4.3 NH per nm²", "r²SCAN+rVV10": -0.61, "rev-vdW-DF2": -0.51, "optB88-vdW": -0.76, "HSE06-D3(BJ)": -0.76, "ωB97M-V": -0.73}, {"member": "bare Cu(111)", "r²SCAN+rVV10": -0.37, "rev-vdW-DF2": -0.31, "optB88-vdW": -0.47}, {"member": "bare W(110)", "r²SCAN+rVV10": -3.54, "rev-vdW-DF2": -3.14, "optB88-vdW": -3.18}], "agreement": {"margin": 0.1, "all methods": {"on_each_member's_sign": {"agree": 5, "disagree": 0}, "on_each_pair's_order": {"agree": 8, "disagree": 0, "too_close_to_tell": 2}}, "rev-vdW-DF2 against r²SCAN+rVV10": {"on_each_member's_sign": {"agree": 5, "disagree": 0}, "on_each_pair's_order": {"agree": 8, "disagree": 0, "too_close_to_tell": 2}, "mean_difference": 0.186, "mean_absolute_difference_as_percent_of_the_mean_size": 14.0, "mean_absolute_difference_in_changes_between_members_as_percent_of_their_mean_size": 11.2}, "optB88-vdW against r²SCAN+rVV10": {"on_each_member's_sign": {"agree": 5, "disagree": 0}, "on_each_pair's_order": {"agree": 9, "disagree": 0, "too_close_to_tell": 1}, "mean_difference": -0.006, "mean_absolute_difference_as_percent_of_the_mean_size": 11.6, "mean_absolute_difference_in_changes_between_members_as_percent_of_their_mean_size": 15.9}, "HSE06-D3(BJ) against r²SCAN+rVV10": {"on_each_member's_sign": {"agree": 3, "disagree": 0}, "on_each_pair's_order": {"agree": 2, "disagree": 0, "too_close_to_tell": 1}, "mean_difference": -0.0967, "mean_absolute_difference_as_percent_of_the_mean_size": 10.5, "mean_absolute_difference_in_changes_between_members_as_percent_of_their_mean_size": 13.0}, "ωB97M-V against r²SCAN+rVV10": {"on_each_member's_sign": {"agree": 3, "disagree": 0}, "on_each_pair's_order": {"agree": 2, "disagree": 0, "too_close_to_tell": 1}, "mean_difference": -0.107, "mean_absolute_difference_as_percent_of_the_mean_size": 11.6, "mean_absolute_difference_in_changes_between_members_as_percent_of_their_mean_size": 3.7}}}, {"quantity": "the energy of the fastest reaction's top on the layer with one molecule missing, from the reactants, in eV"}]}